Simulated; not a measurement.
{"reaction": "SiH2I2 + BH3 → SiH3I + BH2I", "what": "Exchange of ligands in the gas: I on Si changes places with H on the B of BH3.", "about": "One reaction of two uncharged molecules in the gas. The first is a precursor for atomic layer or chemical vapour deposition, a fragment of one or the product of its earlier exchanges, and the other a co-reactant, etchant, by-product or radical that it may meet. Such reactions run where doses overlap, and are only analogues of those on a surface. The reaction was listed by rule, so the same pair may react faster in another way, and its molecules may never have been made. Each is taken as a monomer, though some, such as BH3 and many of Al's, dimerise. Formulas show which atoms are joined, and no multiple bonds.", "method": {"program": "PySCF 2.15.1, in Gaussian basis sets with density fitting. Elements beyond Kr have scalar-relativistic core potentials, and lighter ones no relativity.", "search": "The learned potential OrbMol-v2 searched each molecule's shapes, conformers and spins. It sought the path from random guesses with the bonds half made, and by drawing the free molecules together, and followed each saddle down on both sides. Isomers of one complex are taken to interconvert freely.", "structures": "The lowest few forms of each molecule and the lowest path's saddles were relaxed in ωB97X-D3(BJ), in def2-TZVP with def2-SVP on C and H. So were that path's intermediates, and the reactants' complex and the deepest one where the potential binds them by over 34 kJ/mol, in one whole spin. That functional also gave the harmonic vibrations (by finite differences), the dipoles, the Mayer bond orders and the Hirshfeld charges, whose free atoms are spherical, spin-restricted Hartree–Fock ones.", "energies": "Single points on those structures in def2-TZVPD, with no counterpoise correction. ωB97M-V is the main method, and each molecule has the spin that is lowest in it. Open shells are unrestricted, and so is a singlet saddle, pair's complex or molecule with a partly filled d shell, where ωB97X-D3(BJ) finds that lower. Those states were tested for stability only in that functional, from which the others start. The d⁰ molecules of Cr, Ru and Os were tested too, unless a doubt says otherwise, but are taken as open shells only where all four functionals prefer that by 8 kJ/mol or more, since exact exchange favours it. Other singlet molecules are restricted and untested. r²SCAN has no exact exchange, and usually puts barriers too low. Spin–orbit coupling is left out, but for the levels of free O, OH and halogen atoms, which are from separate first-order PBE0 runs in our DFT code.", "CCSD(T)": "On restricted Hartree–Fock orbitals with a frozen core, in def2-TZVPP, plus MP2's change on going to def2-QZVPP. It isn't extrapolated to a complete basis. Transition metals' outer s and p shells, and the d shells of Ga to Br and In to I, are correlated in these valence bases with no counterpoise correction, which overbinds their saddles and complexes (by up to 26 kJ/mol, or 39%, in a few tests in MP2).", "thermal_terms": "Ideal gases at 1 bar, of rigid rotors with unscaled harmonic vibrations, each in one conformer. The entropy of modes under about 100 cm⁻¹ is damped by Grimme's formula. All the methods share these terms.", "rates": "Transition-state theory from the free reactants over each saddle, with Eckart's tunnelling. That is in series with their meeting, as hard spheres 5 Å across, and with the products' parting, by detailed balance with such a meeting (or for a single product, with its falling apart at kT/h). They're forward rates, in the limit of high pressure, with any complex in a steady state. An error of 10 kJ/mol changes one eightfold at 300 °C. The shared entropies' error can be tenfold too, and isn't in the spread."}, "known_errors": ["Against measurements on small molecules, ωB97M-V missed three of our five marks. Its reaction enthalpies are off by 7 kJ/mol on average (8%) in 27 cases with no transition metal, which passed, and by 20 (24%) in 14 with one, which missed. Its 16 rates of abstraction are off threefold on average, which passed. Its 12 other rates are off twentyfold, and their changes between like cases by 106%, which missed. The worst are its only two of transition metals: Ti(NMe2)4 with NH3 is ten million times too slow, for no known reason, and Fe(CO)4 with H2, which changes spin, 20,000 times too fast. Its 20 activation energies are off by 7 kJ/mol (42%), which missed. In that order CCSD(T), which lacks that Ti case, is off by 6%, 16%, elevenfold, eightfold and 21%. Four more cases have no calculated rate. Nearly all the rates are of silanes and germanes, and none is of Mo, W, Ru, Rh or Ir, nor of an exchange between centres, a silylation, an addition to an oxo or a transfer of O.", "In 47 random cases with a rate, most of them small, a separate search from other random starts gave one over ten times higher in 1 (2%), by 300,000 times, and over ten times lower in 2.", "DFT refines only the potential's lowest saddle for a stage, unless that fails. "], "molecules": {"SiH2I2": {"spin": "singlet", "reacting_bonds": ["Si–I 2.41 Å, order 1.18"], "charges_e": ["Si +0.24"], "dipole_D": 0.84, "symmetry_number": 2}, "BH3": {"spin": "singlet", "reacting_bonds": ["B–H 1.20 Å, order 0.98"], "charges_e": ["B +0.18"], "dipole_D": 0.0, "symmetry_number": 6}, "SiH3I": {"spin": "singlet", "reacting_bonds": ["Si–H 1.48 Å, order 0.95"], "charges_e": ["Si +0.28"], "dipole_D": 1.18, "symmetry_number": 3}, "BH2I": {"spin": "singlet", "reacting_bonds": ["B–I 2.10 Å, order 1.36"], "charges_e": ["B +0.12"], "dipole_D": 0.52, "symmetry_number": 2}}, "reaction_enthalpy_at_298_K_kJ_mol": {"ωB97M-V": 3.6, "PW6B95-D3(BJ)": 2.0, "PBE0-D3(BJ)": 1.3, "r²SCAN-D4": -1.3, "CCSD(T)": 0.4, "range": "4.9 kJ/mol, of values near zero", "signs": "too near zero to tell"}, "of_which_zero_point_kJ_mol": 1.5, "reaction_entropy_at_298_K_J_mol_K": 11.4, "ωB97M-V_reaction_free_energy_at_1_bar_kJ_mol": {"100 °C": -0.9, "200 °C": -2.2, "300 °C": -3.6, "400 °C": -5.0}, "paths": [{"whole_spin": "singlet", "tries": 192, "path": "The lowest found. A lower one may exist.", "stages": [{"saddle_between": "the reactants' complex and the products' complex, by descents in DFT", "imaginary_mode_cm-1": "185i", "enthalpy_over_the_free_reactants_at_298_K_kJ_mol": {"ωB97M-V": 40.5, "PW6B95-D3(BJ)": 22.8, "PBE0-D3(BJ)": 16.3, "r²SCAN-D4": 22.0, "CCSD(T)": 43.5, "range": "27.2 kJ/mol, 94% of their mean size", "signs": "agree"}, "of_which_zero_point_kJ_mol": 13.6, "entropy_at_298_K_J_mol_K": -149.6, "parting": ["Si–I 2.65 Å, order 0.68", "B–H 1.25 Å, order 0.62"], "forming": ["Si–H 1.82 Å, order 0.31", "B–I 2.30 Å, order 0.77"], "other_bonds_between_the_two": ["Si–B 2.30 Å, order 0.32"], "charge_on_the_first_reactants_atoms_e": 0.14, "structure_Å": "I 0.00 0.00 0.00; Si -0.80 -0.99 2.09; H -0.82 0.03 3.15; H 0.28 -1.98 2.28; I -3.35 -0.72 1.44; B -2.43 -2.58 2.42; H -3.28 -3.13 3.04; H -1.85 -3.18 1.55; H -1.68 -2.06 3.27"}]}], "rates": {"°C": [100, 200, 300, 400], "log10_rate_constant_cm3_per_molecule_and_s": {"ωB97M-V": [-19.9, -18.5, -17.6, -16.9], "PW6B95-D3(BJ)": [-17.4, -16.5, -16.0, -15.5], "PBE0-D3(BJ)": [-16.5, -15.8, -15.4, -15.0], "r²SCAN-D4": [-17.3, -16.5, -15.9, -15.5], "CCSD(T)": [-20.3, -18.8, -17.8, -17.1], "range": [3.8, 3.0, 2.4, 2.1]}, "ωB97M-V_log10_chance_per_collision": [-10.7, -9.3, -8.4, -7.8], "ωB97M-V_limited_at_300_°C_by": "a saddle", "ωB97M-V_tunnelling_factor_at_the_highest_saddle": [1.0, 1.0, 1.0, 1.0]}, "run_times": ["search over shapes, conformers and spins, with the learned potential OrbMol-v2, 4 runs (4 to 5 atoms): 11 to 15 s each on 4 vCPUs (AMD EPYC).", "ωB97X-D3(BJ) relaxations and vibrations, and single points in four functionals, in PySCF, 4 runs (4 to 5 atoms): 14 to 118 s each on 4 vCPUs (AMD EPYC).", "search for a reaction's path, with the learned potential OrbMol-v2, 2 runs (9 atoms): 191 to 346 s each on 16 vCPUs (AMD EPYC).", "ωB97X-D3(BJ) saddle search and vibrations, and single points in four functionals, in PySCF (9 atoms): 648 s on 8 vCPUs (AMD EPYC).", "CCSD(T) in a triple-zeta basis, and MP2 in that and a quadruple-zeta one, in PySCF, 2 runs (5 to 9 atoms): 122 to 489 s each on 8 vCPUs (AMD EPYC, Intel Xeon).", "CCSD(T) in a triple-zeta basis, and MP2 in that and a quadruple-zeta one, in PySCF, 3 runs (4 to 5 atoms): 5 to 39 s each on 4 vCPUs (AMD EPYC)."]}